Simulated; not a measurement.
{"material": "R-3m Bi(01-12) on Cmc2₁ Ag₂GeS₃(110)", "family": "metals on semiconductors and insulators", "design": {"substrate": "Ag2GeS3", "film": "Bi", "fit": 1}, "method": "One abrupt interface between two stoichiometric slabs in vacuum, at 0 K, with the film strained to the substrate. Indices are on the axes of each space group's standard setting. Each crystal was relaxed beforehand in r²SCAN+rVV10 in VASP. The learned potential PET-MAD ranked its faces and endings, and with D3 chose the arrangement, and but for magnetic metals and some other magnets set the film's thinning and inner displacements and each slab's far face, which DFT holds as they are. r²SCAN+rVV10 in our DFT code (PAW, 480 eV, dipole correction) relaxed up to 6 Å on each side of the interface, and the same atoms of each slab alone, for up to three pairs of endings. The values are those of the pair with the highest work of separation less the cost of its two cuts, which is the potential's less what the bare slabs gain in DFT. Band edges are those of the unstrained bulk crystals in HSE06, plus any spin–orbit shift from r²SCAN in VASP, lined up by the atoms' potentials in each slab's middle, and followed to the interface along any field there.", "check_against_measurements": {"summary": "The barriers were compared with published measurements on 249 pairs, whatever face was measured and with a pair's two barriers related by its measured gap, and were 0.45 eV off for electrons and 0.53 for holes (root mean square), with the largest misses on wide gaps. Their differences between two substrates under one metal beat predicting none, though for electrons only narrowly without the gaps of over 5 eV, but those between two metals on one substrate didn't: they were 0.44 eV off against 0.38, though 70% of those measured at 0.2 eV or more had the right sign. The works were compared with those of 62 pairs, mostly from liquid drops on ceramics or glass and then raised by 28% (the median by which the solid metals' calculated surface energies exceed their liquids' measured surface tensions), and were 0.76 J/m² too high on average, most of all on nitrides, SiC and diamond, and their differences were worse than predicting none (1.04 against 0.54 J/m²). The dipole is unchecked. Where two metals' barriers were calculated to differ by 0.65 eV or more, the measured difference was typically a third of that, so a ranking of metals is the calculation's, and may not hold in real contacts. The 25 electron barriers that were calculated at 0.6 eV or less, with 1.5 eV or more for holes, were 0.5 eV too low on average. About a fifth of the library was added after this comparison: most of its magnets, ordered alloys and semimetals, every crystal of over 24 atoms, and those with Pr, Nd or a noble gas. Eleven electron barriers with those metals, seven of them Cr's, were then 0.77 eV off, or 0.43 without Cr on BN, which was 2.2 eV too low. Three more were stopped unfinished.", "properties": {"electron barrier": {"bar": "missed, with an error in a change of substrate of 0.63 eV, against a bar of 0.40 and 1.31 for predicting no change", "least_change_taken_as_resolved": "0.65 eV"}, "hole barrier": {"bar": "missed, with an error in a change of substrate of 0.80 eV, against a bar of 0.40 and 1.71 for predicting no change", "least_change_taken_as_resolved": "0.8 eV"}}, "failed": {"a barrier's change between two metals on one substrate": "an error of 0.44 eV, against a bar of 0.40 and 0.38 for predicting no change", "work of separation": "an error in a change of 1.04 J/m², against a bar of 0.45 and 0.54 for predicting no change"}}, "known_limit": "Against measurements of liquid metals on crystals with a gap, this method's works of separation did worse than predicting no change. They are those of ideal, clean faces, and can be many times the measured ones, above all on diamond, SiC and nitrides.", "warnings": ["So thin a slab of Bi(01-12) tends to pair its four planes into two bilayers, and then lacks the bulk's interior.", "Nothing tests how far the two crystals would react in time, or whether this interface could be grown. Other faces, endings or oxygen contents can give very different values."], "caution": "Some of these results are doubtful; see the notes after them.", "substrate": {"formula": "Ag2GeS3", "space_group": "Cmc2_1", "lattice_lengths_A": [11.71, 6.995, 6.43], "face": "(110)", "cells_in_the_ending": 1, "outer_planes_before_relaxing": "GeS₂, Ag at 0.3 Å, Ag₂S at 2.1 Å, S at 2.4 Å", "on_the_relaxed_bare_face": "each element's outermost atom lies at a depth of 0.0 Å for S, 0.7 Å for Ge and 0.9 Å for Ag", "hse06_gap_eV": 1.62, "r2scan_rvv10_gap_without_spin_orbit_coupling_eV": 0.92, "spin_orbit_coupling_included": true, "bare_ionisation_energy_eV": 6.32, "bare_electron_affinity_eV": 4.69}, "film": {"formula": "Bi", "space_group": "R-3m", "lattice_lengths_A": [4.524, 4.524, 12.052], "face": "(01-12)", "cells_in_the_ending": 1, "outer_planes_before_relaxing": "Bi₂, Bi₂ at 3.4 Å", "note": "The lattice lengths are the unstrained crystal's, and the bare levels the strained film's.", "bare_work_function_eV": 4.02}, "fit": "2 cells of Bi(01-12) on 1 of Ag₂GeS₃(110), with [2-201] along [001], in 43.9 Å² and 64 atoms; the film is strained by +4.8% and −3.5% in the plane and +0.0% along its normal", "values": {"electron_barrier_eV": 0.61, "hole_barrier_eV": 1.01, "work_of_separation_J_per_m2": 0.56, "shortest_distance_across_A": 2.82, "interface_dipole_eV": -1.29}, "standard_errors": {}, "definitions": {"electron_barrier_eV": "The substrate's conduction edge less the Fermi level.", "hole_barrier_eV": "The Fermi level less the substrate's valence edge.", "work_of_separation_J_per_m2": "The energy to part the interface into two relaxed slabs, with the film still strained.", "shortest_distance_across_A": "The shortest distance between an atom of the substrate and one of the film.", "interface_dipole_eV": "How far joining raises the film's levels against the substrate's, from where a common vacuum level puts them."}, "search": ["the learned potential PET-MAD, with D3's dispersion, relaxed 32 placings, and has a work of separation of 0.48 J/m² for this one", "Ag₂GeS₃ ends, before relaxing and in one cell of its face, in GeS₂, Ag at 0.3 Å, Ag₂S at 2.1 Å, S at 2.4 Å", "Bi ends, before relaxing and in one cell of its face, in Bi₂, Bi₂ at 3.4 Å"], "other_endings": [], "bonding": "shortest distance across 2.82 Å (Bi–Ge, the film's atom first); contacts within 1.17 times their covalent radii and 0.7 Å of both atoms' shortest: Bi–Ge 2.3 per nm² at 2.82 Å, Bi–S 4.6 per nm² at 2.86–2.87 Å, Bi–Ag 2.3 per nm² at 3.42 Å", "structure": {"cell_A": [[6.43, 0.0, 0.0], [0.0, 6.82, 0.0], [0.0, 0.0, 48.0]], "symbols": "S S Ge Ag S Ag Ag S Ag Ge S S S S Ge Ag S Ag Ag S Ag Ge S S S S Ge Ag S Ag Ag S Ag Ge S S S S Ge Ag S Ag Ag S Ag Ge S S Bi Bi Bi Bi Bi Bi Bi Bi Bi Bi Bi Bi Bi Bi Bi Bi", "substrate_atoms": 48, "positions_from_the_learned_potential_A": [[1.05, 5.34, 6.57], [3.91, 3.0, 6.69], [2.97, 4.81, 7.3], [6.25, 3.34, 7.5], [4.0, 6.16, 8.64], [3.22, 1.79, 8.82], [0.1, 5.96, 8.88], [0.7, 1.65, 9.12], [3.21, 4.99, 10.73], [0.18, 2.71, 10.95], [0.72, 4.82, 11.04], [4.26, 2.64, 11.05], [1.06, 1.64, 12.77], [3.93, 6.29, 12.81], [3.4, 1.57, 12.88], [6.42, 6.16, 13.11], [3.93, 2.64, 14.7], [3.21, 5.1, 14.89], [6.42, 2.43, 14.96], [0.72, 4.89, 15.14], [3.21, 1.37, 16.74], [0.18, 5.96, 16.96], [0.72, 1.24, 17.04], [4.28, 5.89, 17.08], [1.06, 4.87, 18.77], [3.93, 2.7, 18.81], [3.4, 4.81, 18.89], [6.42, 2.57, 19.11], [3.93, 5.87, 20.71], [3.21, 1.51, 20.89], [6.42, 5.67, 20.96], [0.72, 1.31, 21.15], [3.21, 4.6, 22.74], [0.18, 2.37, 22.97], [0.72, 4.47, 23.04], [4.28, 2.3, 23.08], [1.06, 1.26, 24.77], [4.01, 5.96, 24.76], [3.39, 1.22, 24.89], [0.06, 5.7, 25.22], [3.89, 2.29, 26.72], [3.2, 4.81, 26.78], [6.39, 2.14, 26.9], [0.76, 4.52, 27.29], [3.09, 0.63, 28.4], [0.02, 5.56, 29.08], [0.67, 0.89, 28.99], [4.22, 5.34, 29.06], [0.46, 1.63, 41.43], [3.76, 2.04, 41.36], [3.68, 1.71, 38.32], [0.56, 2.06, 38.36], [3.71, 4.92, 35.02], [3.7, 1.9, 34.7], [3.78, 1.52, 31.64], [0.46, 1.66, 31.78], [3.68, 5.04, 41.43], [0.55, 5.45, 41.36], [0.46, 5.12, 38.32], [3.78, 5.47, 38.36], [0.53, 1.57, 34.97], [0.51, 5.4, 35.05], [0.66, 4.75, 31.73], [3.78, 5.29, 31.89]], "relaxed_positions_A": [[1.05, 5.34, 6.57], [3.91, 3.0, 6.69], [2.97, 4.81, 7.3], [6.25, 3.34, 7.5], [4.0, 6.16, 8.64], [3.22, 1.79, 8.82], [0.1, 5.96, 8.88], [0.7, 1.65, 9.12], [3.21, 4.99, 10.73], [0.18, 2.71, 10.95], [0.72, 4.82, 11.04], [4.26, 2.64, 11.05], [1.06, 1.64, 12.77], [3.93, 6.29, 12.81], [3.4, 1.57, 12.88], [6.42, 6.16, 13.11], [3.93, 2.64, 14.7], [3.21, 5.1, 14.89], [6.42, 2.43, 14.96], [0.72, 4.89, 15.14], [3.21, 1.37, 16.74], [0.18, 5.96, 16.96], [0.72, 1.24, 17.04], [4.28, 5.89, 17.08], [1.06, 4.87, 18.77], [3.93, 2.7, 18.81], [3.4, 4.81, 18.89], [6.42, 2.57, 19.11], [3.93, 5.87, 20.71], [3.21, 1.51, 20.89], [6.42, 5.67, 20.96], [0.72, 1.31, 21.15], [3.21, 4.6, 22.74], [0.18, 2.37, 22.97], [0.72, 4.47, 23.04], [4.28, 2.3, 23.08], [1.06, 1.25, 24.76], [4.01, 5.96, 24.75], [3.4, 1.22, 24.88], [0.07, 5.7, 25.23], [3.87, 2.27, 26.73], [3.21, 4.78, 26.76], [6.37, 2.16, 26.88], [0.78, 4.52, 27.29], [3.07, 0.56, 28.38], [0.02, 5.54, 29.1], [0.64, 0.89, 28.98], [4.22, 5.28, 29.06], [0.46, 1.6, 41.41], [3.76, 2.01, 41.35], [3.67, 1.68, 38.3], [0.56, 2.03, 38.34], [3.67, 4.93, 35.03], [3.74, 1.91, 34.69], [3.73, 1.48, 31.61], [0.46, 1.69, 31.73], [3.67, 5.01, 41.41], [0.54, 5.42, 41.35], [0.46, 5.09, 38.3], [3.77, 5.44, 38.34], [0.52, 1.57, 35.01], [0.49, 5.4, 35.07], [0.73, 4.75, 31.71], [3.88, 5.29, 31.9]], "largest_force_eV_per_A": 0.025}, "notes_on_the_results": {"warnings": ["Bi has few states at its Fermi level, which its faces, strain or doping can therefore move, and it's calculated without spin–orbit coupling."]}, "run_times": ["structure search with the learned potential PET-MAD and D3 (64 atoms): 117 s on 16 vCPUs (AMD EPYC).", "r²SCAN+rVV10 potentials and edges of a bulk crystal in our DFT code (12 atoms): 7 s on 16 vCPUs (AMD EPYC).", "HSE06 band edges of a bulk crystal in our DFT code (12 atoms): 14 s on 16 vCPUs (AMD EPYC).", "r²SCAN+rVV10 relaxation of a slab in our DFT code, 3 runs (16 to 64 atoms): 66 to 264 s each on 16 vCPUs (AMD EPYC).", "r²SCAN+rVV10 single point of a slab in our DFT code (64 atoms): 303 s on 60 vCPUs (Intel Xeon).", "r²SCAN+rVV10 single point of a slab in our DFT code, 2 runs (16 to 48 atoms): 63 to 193 s each on 16 vCPUs (AMD EPYC)."]}